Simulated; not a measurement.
{"series": "A film of a polar (Pca2₁) fluorite-type crystal (001), 8 cation planes thick, at the polar bulk's lattice, between Ru(0001) electrodes, polarised upwards, with one O moved from the film's outermost layer into the electrode at the bottom face", "what_changes": "the film", "about": "These values are gathered from the members' own records, and the series may have further members that aren't given here. A pair of members is compared in the methods that have both. The methods disagree on it if two put it in opposite orders, each by more than any stated margin, and it's otherwise too close to tell if one is within that margin. Signs are counted likewise. A percentage is null where the mean size is within the margin. Agreement between methods doesn't show that they're right.", "quantities": [{"quantity": "the energy to make the defect, in eV", "methods_and_checks": ["Each is a shorted, periodic stack at 0 K, relaxed in r²SCAN+rVV10 in VASP from one domain, with interfaces that the learned potential PET-MAD proposed. The other methods are single points on that structure. The electrodes are strained onto the film, by amounts and in cells that can differ between members. An alloy is one ordered arrangement. A stack with an electrode of pure Fe, Co or Ni has collinear spin, and any other has no spin, even if it's magnetic. A defect can trade electrons with the electrodes, and a charged one is then a sheet of charge, which can cost more than a dilute one would. Against measurements of which electrode takes more oxygen from Hf₀.₅Zr₀.₅O₂, three of four pairs are in the right order, which just misses our mark. TiN rightly comes before RuO₂, Mo and Pt, but W wrongly comes after Pt, by 0.3 eV (9%). Faces of nearly the same energy can have very different barriers, and the search can miss a lower one. Between HfO₂, Hf₀.₅Zr₀.₅O₂ and ZrO₂ on one electrode, beyond the usual shift between those films, 30% of the barriers differed by over 0.25 eV (14% of their mean), and the worst by 2.5 eV, which can reverse the change on switching. So such a difference may come from the face that was found, and not from the film or electrode."], "members": [{"member": "HfO₂", "note": "There is one in 79 Å², and the emptied site is -1.3 Å above the bottom cation plane and the atom is -3.4 Å above the bottom cation plane. Its cell has 79 Å², with an electrode strained by up to 6%. It has doubts on a defect that left its place.", "r²SCAN+rVV10": 3.4, "PBEsol": 3.42, "LDA": 3.33, "RPBE": 3.5}, {"member": "Hf₀.₅Zr₀.₅O₂", "note": "There is one in 79 Å², and the emptied site is -1.3 Å above the bottom cation plane and the atom is -3.5 Å above the bottom cation plane. Its cell has 79 Å², with an electrode strained by up to 6%. It has doubts on a distorted electrode.", "r²SCAN+rVV10": 3.85, "PBEsol": 3.85, "LDA": 3.77, "RPBE": 3.98}, {"member": "ZrO₂", "note": "There is one in 80 Å², and the emptied site is -1.3 Å above the bottom cation plane and the atom is -3.5 Å above the bottom cation plane. Its cell has 80 Å², with an electrode strained by up to 5%. It has doubts on a distorted electrode.", "r²SCAN+rVV10": 3.8, "PBEsol": 3.78, "LDA": 3.71, "RPBE": 3.91}], "agreement": {"margin": 0.05, "all methods": {"on_each_member's_sign": {"agree": 3, "disagree": 0}, "on_each_pair's_order": {"agree": 2, "disagree": 0, "too_close_to_tell": 1}}, "PBEsol against r²SCAN+rVV10": {"on_each_member's_sign": {"agree": 3, "disagree": 0}, "on_each_pair's_order": {"agree": 2, "disagree": 0, "too_close_to_tell": 1}, "mean_difference": 0.0, "mean_absolute_difference_as_percent_of_the_mean_size": 0.4, "mean_absolute_difference_in_changes_between_members_as_percent_of_their_mean_size": 8.9}, "LDA against r²SCAN+rVV10": {"on_each_member's_sign": {"agree": 3, "disagree": 0}, "on_each_pair's_order": {"agree": 2, "disagree": 0, "too_close_to_tell": 1}, "mean_difference": -0.08, "mean_absolute_difference_as_percent_of_the_mean_size": 2.2, "mean_absolute_difference_in_changes_between_members_as_percent_of_their_mean_size": 4.4}, "RPBE against r²SCAN+rVV10": {"on_each_member's_sign": {"agree": 3, "disagree": 0}, "on_each_pair's_order": {"agree": 2, "disagree": 0, "too_close_to_tell": 1}, "mean_difference": 0.113, "mean_absolute_difference_as_percent_of_the_mean_size": 3.1, "mean_absolute_difference_in_changes_between_members_as_percent_of_their_mean_size": 6.7}}}]}